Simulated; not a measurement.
{"series": "Ideal strengths of CoSn-type CoSn", "what_changes": "the load", "about": "These values are gathered from the members' own records, and the series may have further members that aren't given here. A pair of members is compared in the methods that have both. The methods disagree on it if two put it in opposite orders, each by more than any stated margin, and it's otherwise too close to tell if one is within that margin. Signs are counted likewise. A percentage is null where the mean size is within the margin. Agreement between methods doesn't show that they're right.", "quantities": [{"quantity": "the peak stress, in GPa", "methods_and_checks": [{"for": ["tension along [0 0 0 1]", "tension along [1 0 -1 0]", "tension along [2 -1 -1 0]"], "about": "The ideal strength is the first peak of the true stress against the engineering strain, along a path that keeps the cell's periodicity and the symmetry that the load leaves. It is an upper bound for a crystal with no defects, and real ones usually fail far below it. Each functional followed its own path in VASP 6.6.1 (a patched build). On the cases calculated so far, the main method missed its check against published measurements, most of them taken from abstracts or at second hand: the limit in tension should be at least the strength of the best whiskers, nanowires and sheets, and was 2.4 times that at the median of 31 axes. But it was over 10% below in 5, mostly fcc metals along [1 1 0], whose measurements are themselves doubtful. Over all, the order was right in 84% of the pairs whose measurements differ by over 30%."}, {"for": ["shear on (0 0 0 1) along [-1 2 -1 0]", "shear on (0 1 -1 0) along [0 0 0 1]", "shear on (1 1 -2 0) along [0 0 0 1]"], "about": "The ideal strength is the first peak of the true stress against the engineering strain, along a path that keeps the cell's periodicity and the symmetry that the load leaves. It is an upper bound for a crystal with no defects, and real ones usually fail far below it. Each functional followed its own path in VASP 6.6.1 (a patched build). On the cases calculated so far, the main method missed its check against published measurements, most of them taken from abstracts or at second hand: a crystal's lowest limit in shear differed from the stress at an indenter's first pop-in by 38% (1.9 GPa) at the median of 22 crystals, and was the higher in 12, and the order was right in 83% of the pairs whose measurements differ by over 30%."}], "members": [{"member": "tension along [0 0 0 1]", "note": "In r²SCAN the path becomes unstable at very roughly 10.8% strain and 18.8 GPa, which is 81% of its highest stress, by a soft phonon at Γ. The tests place it only between 18.0 and 22.8 GPa. Beyond that the crystal would leave this path. It may fail there, or turn into a less symmetric form that carries more, which wasn't followed. r²SCAN gave no further test of stability, so it's less certain than usual where the instability begins. Its run crashed, or ran out of time or memory. At the highest stress, r²SCAN has a state with moments of up to 1.74 μB that is 196.4 meV an atom lower. On the same structure its stress is about 9.94 GPa, against 23.1 without spin.", "r2SCAN": 23.1, "PBEsol": 22.9, "RPBE": 18.3}, {"member": "tension along [1 0 -1 0]", "note": "In r²SCAN the path becomes unstable at about 6.2% strain and 10.5 GPa, which is 52% of its highest stress, by a soft phonon at Γ. Beyond that the crystal would leave this path. It may fail there, or turn into a less symmetric form that carries more, which wasn't followed. At the highest stress, r²SCAN has a state with moments of up to 1.48 μB that is 99.8 meV an atom lower. On the same structure its stress is about 12.1 GPa, against 20.0 without spin.", "r2SCAN": 20.0, "PBEsol": 19.0, "RPBE": 15.6}, {"member": "tension along [2 -1 -1 0]", "note": "In r²SCAN the path becomes unstable at about 6.7% strain and 10.6 GPa, which is 64% of its highest stress, by a soft phonon at Γ. Beyond that the crystal would leave this path. It may fail there, or turn into a less symmetric form that carries more, which wasn't followed. At the highest stress, r²SCAN has a state with moments of up to 1.3 μB that is 61.8 meV an atom lower. On the same structure its stress is about 10.9 GPa, against 16.6 without spin.", "r2SCAN": 16.6, "PBEsol": 15.6, "RPBE": 13.1}, {"member": "shear on (0 0 0 1) along [-1 2 -1 0]", "note": "At the highest stress, r²SCAN has a state with moments of up to 1.41 μB that is 31.7 meV an atom lower. On the same structure its stress is about 8.64 GPa, against 12.6 without spin.", "r2SCAN": 12.6, "PBEsol": 12.2, "RPBE": 10.2}, {"member": "shear on (0 1 -1 0) along [0 0 0 1]", "note": "In r²SCAN the path becomes unstable at about 20.6% strain and 14.1 GPa, which is 83% of its highest stress, by a soft phonon at Γ. Beyond that the crystal would leave this path. It may fail there, or turn into a less symmetric form that carries more, which wasn't followed. At the highest stress, r²SCAN has a state with moments of up to 1.36 μB that is 53.5 meV an atom lower. On the same structure its stress is about 11.9 GPa, against 17.0 without spin.", "r2SCAN": 17.0, "PBEsol": 16.7, "RPBE": 13.6}, {"member": "shear on (1 1 -2 0) along [0 0 0 1]", "note": "The tests place it only between 14.3 and 16.7 GPa. Beyond that the crystal would leave this path. It may fail there, or turn into a less symmetric form that carries more, which wasn't followed. r²SCAN gave no further test of stability, so it's less certain than usual where the instability begins. Our computing time ended before its runs did. At the highest stress, r²SCAN has a state with moments of up to 1.7 μB that is 70.1 meV an atom lower. On the same structure its stress is about 10.9 GPa, against 18.2 without spin.", "r2SCAN": 18.2, "PBEsol": 17.9}]}, {"quantity": "the strain at the peak, in per cent", "methods_and_checks": [{"for": ["tension along [0 0 0 1]", "tension along [1 0 -1 0]", "tension along [2 -1 -1 0]"], "about": "The ideal strength is the first peak of the true stress against the engineering strain, along a path that keeps the cell's periodicity and the symmetry that the load leaves. It is an upper bound for a crystal with no defects, and real ones usually fail far below it. Each functional followed its own path in VASP 6.6.1 (a patched build). On the cases calculated so far, the main method missed its check against published measurements, most of them taken from abstracts or at second hand: the limit in tension should be at least the strength of the best whiskers, nanowires and sheets, and was 2.4 times that at the median of 31 axes. But it was over 10% below in 5, mostly fcc metals along [1 1 0], whose measurements are themselves doubtful. Over all, the order was right in 84% of the pairs whose measurements differ by over 30%."}, {"for": ["shear on (0 0 0 1) along [-1 2 -1 0]", "shear on (0 1 -1 0) along [0 0 0 1]", "shear on (1 1 -2 0) along [0 0 0 1]"], "about": "The ideal strength is the first peak of the true stress against the engineering strain, along a path that keeps the cell's periodicity and the symmetry that the load leaves. It is an upper bound for a crystal with no defects, and real ones usually fail far below it. Each functional followed its own path in VASP 6.6.1 (a patched build). On the cases calculated so far, the main method missed its check against published measurements, most of them taken from abstracts or at second hand: a crystal's lowest limit in shear differed from the stress at an indenter's first pop-in by 38% (1.9 GPa) at the median of 22 crystals, and was the higher in 12, and the order was right in 83% of the pairs whose measurements differ by over 30%."}], "members": [{"member": "tension along [0 0 0 1]", "note": "In r²SCAN the path becomes unstable at very roughly 10.8% strain and 18.8 GPa, which is 81% of its highest stress, by a soft phonon at Γ. The tests place it only between 18.0 and 22.8 GPa. Beyond that the crystal would leave this path. It may fail there, or turn into a less symmetric form that carries more, which wasn't followed. r²SCAN gave no further test of stability, so it's less certain than usual where the instability begins. Its run crashed, or ran out of time or memory. At the highest stress, r²SCAN has a state with moments of up to 1.74 μB that is 196.4 meV an atom lower. On the same structure its stress is about 9.94 GPa, against 23.1 without spin.", "r2SCAN": 20.0, "PBEsol": 20.0, "RPBE": 17.5}, {"member": "tension along [1 0 -1 0]", "note": "In r²SCAN the path becomes unstable at about 6.2% strain and 10.5 GPa, which is 52% of its highest stress, by a soft phonon at Γ. Beyond that the crystal would leave this path. It may fail there, or turn into a less symmetric form that carries more, which wasn't followed. At the highest stress, r²SCAN has a state with moments of up to 1.48 μB that is 99.8 meV an atom lower. On the same structure its stress is about 12.1 GPa, against 20.0 without spin.", "r2SCAN": 20.0, "PBEsol": 20.0, "RPBE": 20.0}, {"member": "tension along [2 -1 -1 0]", "note": "In r²SCAN the path becomes unstable at about 6.7% strain and 10.6 GPa, which is 64% of its highest stress, by a soft phonon at Γ. Beyond that the crystal would leave this path. It may fail there, or turn into a less symmetric form that carries more, which wasn't followed. At the highest stress, r²SCAN has a state with moments of up to 1.3 μB that is 61.8 meV an atom lower. On the same structure its stress is about 10.9 GPa, against 16.6 without spin.", "r2SCAN": 15.0, "PBEsol": 17.5, "RPBE": 17.5}, {"member": "shear on (0 0 0 1) along [-1 2 -1 0]", "note": "At the highest stress, r²SCAN has a state with moments of up to 1.41 μB that is 31.7 meV an atom lower. On the same structure its stress is about 8.64 GPa, against 12.6 without spin.", "r2SCAN": 28.0, "PBEsol": 28.0, "RPBE": 28.0}, {"member": "shear on (0 1 -1 0) along [0 0 0 1]", "note": "In r²SCAN the path becomes unstable at about 20.6% strain and 14.1 GPa, which is 83% of its highest stress, by a soft phonon at Γ. Beyond that the crystal would leave this path. It may fail there, or turn into a less symmetric form that carries more, which wasn't followed. At the highest stress, r²SCAN has a state with moments of up to 1.36 μB that is 53.5 meV an atom lower. On the same structure its stress is about 11.9 GPa, against 17.0 without spin.", "r2SCAN": 31.5, "PBEsol": 31.5, "RPBE": 31.5}, {"member": "shear on (1 1 -2 0) along [0 0 0 1]", "note": "The tests place it only between 14.3 and 16.7 GPa. Beyond that the crystal would leave this path. It may fail there, or turn into a less symmetric form that carries more, which wasn't followed. r²SCAN gave no further test of stability, so it's less certain than usual where the instability begins. Our computing time ended before its runs did. At the highest stress, r²SCAN has a state with moments of up to 1.7 μB that is 70.1 meV an atom lower. On the same structure its stress is about 10.9 GPa, against 18.2 without spin.", "r2SCAN": 38.5, "PBEsol": 38.5, "RPBE": 38.5}], "agreement": {"margin": 2.0, "all methods": {"on_each_member's_sign": {"agree": 6, "disagree": 0}, "on_each_pair's_order": {"agree": 13, "disagree": 0, "too_close_to_tell": 2}}, "PBEsol against r2SCAN": {"on_each_member's_sign": {"agree": 6, "disagree": 0}, "on_each_pair's_order": {"agree": 14, "disagree": 0, "too_close_to_tell": 1}, "mean_difference": 0.417, "mean_absolute_difference_as_percent_of_the_mean_size": 1.6, "mean_absolute_difference_in_changes_between_members_as_percent_of_their_mean_size": 7.8}, "RPBE against r2SCAN": {"on_each_member's_sign": {"agree": 6, "disagree": 0}, "on_each_pair's_order": {"agree": 13, "disagree": 0, "too_close_to_tell": 2}, "mean_difference": 0.0, "mean_absolute_difference_as_percent_of_the_mean_size": 3.3, "mean_absolute_difference_in_changes_between_members_as_percent_of_their_mean_size": 15.6}}}]}